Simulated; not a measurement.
{"material": "P6₃/mmc Cr₂AlC(0001) on C2/m In₂Si₂O₇(110)", "family": "metals on semiconductors and insulators", "design": {"substrate": "In2Si2O7", "film": "Cr2AlC", "fit": 1}, "method": "One abrupt interface between two stoichiometric slabs in vacuum, at 0 K, with the film strained to the substrate. Indices are on the axes of each space group's standard setting. Each crystal was relaxed beforehand in r²SCAN+rVV10 in VASP. The learned potential PET-MAD ranked its faces and endings, and with D3 chose the arrangement, and but for magnetic metals and some other magnets set the film's thinning and inner displacements and each slab's far face, which DFT holds as they are. r²SCAN+rVV10 in our DFT code (PAW, 480 eV, dipole correction) relaxed up to 6 Å on each side of the interface, and the same atoms of each slab alone, for up to three pairs of endings. The values are those of the pair with the highest work of separation less the cost of its two cuts, which is the potential's less what the bare slabs gain in DFT. Band edges are those of the unstrained bulk crystals in HSE06, plus any spin–orbit shift from r²SCAN in VASP, lined up by the atoms' potentials in each slab's middle, and followed to the interface along any field there.", "check_against_measurements": {"summary": "The barriers were compared with published measurements on 249 pairs, whatever face was measured and with a pair's two barriers related by its measured gap, and were 0.45 eV off for electrons and 0.53 for holes (root mean square), with the largest misses on wide gaps. Their differences between two substrates under one metal beat predicting none, though for electrons only narrowly without the gaps of over 5 eV, but those between two metals on one substrate didn't: they were 0.44 eV off against 0.38, though 70% of those measured at 0.2 eV or more had the right sign. The works were compared with those of 62 pairs, mostly from liquid drops on ceramics or glass and then raised by 28% (the median by which the solid metals' calculated surface energies exceed their liquids' measured surface tensions), and were 0.76 J/m² too high on average, most of all on nitrides, SiC and diamond, and their differences were worse than predicting none (1.04 against 0.54 J/m²). The dipole is unchecked. Where two metals' barriers were calculated to differ by 0.65 eV or more, the measured difference was typically a third of that, so a ranking of metals is the calculation's, and may not hold in real contacts. The 25 electron barriers that were calculated at 0.6 eV or less, with 1.5 eV or more for holes, were 0.5 eV too low on average. About a fifth of the library was added after this comparison: most of its magnets, ordered alloys and semimetals, every crystal of over 24 atoms, and those with Pr, Nd or a noble gas. Eleven electron barriers with those metals, seven of them Cr's, were then 0.77 eV off, or 0.43 without Cr on BN, which was 2.2 eV too low. Three more were stopped unfinished.", "properties": {"electron barrier": {"bar": "missed, with an error in a change of substrate of 0.63 eV, against a bar of 0.40 and 1.31 for predicting no change", "least_change_taken_as_resolved": "0.65 eV"}, "hole barrier": {"bar": "missed, with an error in a change of substrate of 0.80 eV, against a bar of 0.40 and 1.71 for predicting no change", "least_change_taken_as_resolved": "0.8 eV"}}, "failed": {"a barrier's change between two metals on one substrate": "an error of 0.44 eV, against a bar of 0.40 and 0.38 for predicting no change", "work of separation": "an error in a change of 1.04 J/m², against a bar of 0.45 and 0.54 for predicting no change"}}, "known_limit": "Against measurements of liquid metals on crystals with a gap, this method's works of separation did worse than predicting no change. They are those of ideal, clean faces, and can be many times the measured ones, above all on diamond, SiC and nitrides.", "warnings": ["Cr₂AlC is taken to have no magnetic order, and so has no spin here, whether or not r²SCAN would give it a moment.", "Nothing tests how far the two crystals would react in time, or whether this interface could be grown. Other faces, endings or oxygen contents can give very different values."], "substrate": {"formula": "In2Si2O7", "space_group": "C2/m", "lattice_lengths_A": [6.643, 8.621, 4.704], "face": "(110)", "cells_in_the_ending": 1, "outer_planes_before_relaxing": "O₂, In at 0.4 Å, Si at 0.9 Å, O at 1.6 Å", "on_the_relaxed_bare_face": "each element's outermost atom lies at a depth of 0.0 Å for O, 0.7 Å for In and 0.9 Å for Si", "hse06_gap_eV": 4.78, "r2scan_rvv10_gap_without_spin_orbit_coupling_eV": 3.6, "spin_orbit_coupling_included": true, "bare_ionisation_energy_eV": 8.74, "bare_electron_affinity_eV": 3.97}, "film": {"formula": "Cr2AlC", "space_group": "P6_3/mmc", "lattice_lengths_A": [2.824, 2.824, 12.603], "face": "(0001)", "cells_in_the_ending": 1, "outer_planes_before_relaxing": "Cr, C at 1.1 Å, Cr at 2.1 Å", "on_the_relaxed_bare_face": "each element's outermost atom lies at a depth of 0.0 Å for Cr, 1.0 Å for C and 4.2 Å for Al", "note": "The lattice lengths are the unstrained crystal's, and the bare levels the strained film's.", "bare_work_function_eV": 4.72}, "fit": "11 cells of Cr₂AlC(0001) on 3 of In₂Si₂O₇(110), with [1-100] along [001], in 76.1 Å² and 220 atoms; the film is strained by +4.2% and −3.9% in the plane and −0.2% along its normal", "values": {"electron_barrier_eV": 0.47, "hole_barrier_eV": 4.31, "work_of_separation_J_per_m2": 2.56, "shortest_distance_across_A": 1.98, "interface_dipole_eV": 0.29}, "standard_errors": {}, "definitions": {"electron_barrier_eV": "The substrate's conduction edge less the Fermi level.", "hole_barrier_eV": "The Fermi level less the substrate's valence edge.", "work_of_separation_J_per_m2": "The energy to part the interface into two relaxed slabs, with the film still strained.", "shortest_distance_across_A": "The shortest distance between an atom of the substrate and one of the film.", "interface_dipole_eV": "How far joining raises the film's levels against the substrate's, from where a common vacuum level puts them."}, "search": ["the learned potential PET-MAD, with D3's dispersion, relaxed 32 placings of 2 pairs of endings, and has a work of separation of 2.45 J/m² for this one", "In₂Si₂O₇ ends, before relaxing and in one cell of its face, in O₂, In at 0.4 Å, Si at 0.9 Å, O at 1.6 Å", "Cr₂AlC ends, before relaxing and in one cell of its face, in Cr, C at 1.1 Å, Cr at 2.1 Å"], "other_endings": ["in the same DFT with Cr₂AlC ending in Al, Cr at 2.1 Å, which ranks 0.13 J/m² behind: electron barrier 0.14 eV, hole barrier 4.64 eV, dipole +0.45 eV and work of separation 2.39 J/m², with a bare work function of 4.56 eV for Cr₂AlC and Al–O nearest across (its joined cell's furthest atom, of In, moved 0.68 Å; less sure, for charge in r²SCAN's own bands)"], "bonding": "shortest distance across 1.98 Å (Cr–O, the film's atom first); contacts within 1.17 times their covalent radii and 0.7 Å of both atoms' shortest: Cr–O 13.1 per nm² at 1.98–2.17 Å, Cr–In 2.6 per nm² at 2.59–2.60 Å", "structure": {"cell_A": [[4.704, 0.0, 0.0], [-2.203, 16.176, 0.0], [0.0, 0.0, 46.08]], "symbols": "O O In Si O O O Si In O O O O In Si O O O Si In O O O O In Si O O O Si In O O O O In Si O O O Si In O O O O In Si O O O Si In O O O O In Si O O O Si In O O O O In Si O O O Si In O O O O In Si O O O Si In O O O O In Si O O O Si In O O O O In Si O O O Si In O O O O In Si O O O Si In O O O O In Si O O O Si In O O Al Cr C Cr Al Cr C Cr Al Cr C Cr Al Cr C Cr Al Cr C Cr Al Cr C Cr Al Cr C Cr Al Cr C Cr Al Cr C Cr Al Cr C Cr Al Cr C Cr Al Cr C Cr Al Cr C Cr Al Cr C Cr Al Cr C Cr Al Cr C Cr Al Cr C Cr Al Cr C Cr Al Cr C Cr Al Cr C Cr Al Cr C Cr Al Cr C Cr", "substrate_atoms": 132, "positions_from_the_learned_potential_A": [[2.65, 0.38, 7.2], [4.29, 2.64, 6.98], [0.97, 4.0, 7.67], [3.39, 1.64, 7.92], [2.29, 2.64, 8.67], [4.35, 1.06, 9.1], [0.31, 4.26, 9.63], [0.17, 0.08, 10.28], [1.77, 2.99, 10.74], [2.87, 4.82, 11.07], [1.07, 1.05, 11.24], [3.19, 2.23, 12.29], [0.6, 3.91, 12.3], [2.5, 0.28, 12.73], [4.11, 3.25, 13.18], [3.19, 4.39, 13.91], [0.15, 2.39, 14.32], [1.82, 0.4, 14.73], [0.89, 1.54, 15.46], [2.5, 4.51, 15.91], [4.4, 0.87, 16.34], [1.82, 2.55, 16.35], [3.92, 3.73, 17.47], [2.07, 0.02, 17.48], [3.24, 1.77, 17.91], [0.14, 4.75, 18.36], [-0.05, 0.49, 19.09], [0.88, 3.89, 19.5], [2.55, 1.9, 19.91], [1.63, 3.03, 20.64], [3.97, 0.62, 21.09], [0.43, 2.37, 21.52], [2.55, 4.05, 21.53], [-0.03, 5.26, 22.81], [2.84, 1.46, 22.81], [3.98, 3.29, 23.03], [1.56, 0.89, 23.65], [0.68, 2.11, 24.31], [-0.09, 16.17, 24.92], [3.26, 3.6, 25.0], [2.39, 4.6, 25.92], [-0.19, 2.33, 26.25], [1.37, 3.82, 26.93], [4.29, 0.22, 26.52], [1.91, 5.77, 7.2], [3.55, 8.03, 6.98], [0.24, 9.39, 7.67], [2.65, 7.03, 7.92], [1.55, 8.03, 8.67], [3.62, 6.45, 9.1], [-0.42, 9.66, 9.63], [-0.56, 5.47, 10.28], [1.03, 8.38, 10.74], [2.14, 10.22, 11.07], [0.33, 6.44, 11.24], [2.45, 7.63, 12.29], [-0.14, 9.3, 12.3], [1.77, 5.67, 12.73], [3.37, 8.64, 13.18], [2.45, 9.78, 13.91], [-0.58, 7.79, 14.32], [1.08, 5.79, 14.73], [0.16, 6.93, 15.46], [1.77, 9.9, 15.91], [3.67, 6.27, 16.34], [1.08, 7.95, 16.35], [3.19, 9.12, 17.47], [1.33, 5.41, 17.48], [2.5, 7.17, 17.91], [-0.6, 10.14, 18.36], [-0.78, 5.88, 19.09], [0.15, 9.28, 19.5], [1.82, 7.29, 19.91], [0.89, 8.43, 20.64], [3.24, 6.01, 21.09], [-0.3, 7.77, 21.52], [1.82, 9.45, 21.53], [-0.8, 10.68, 22.56], [2.1, 6.88, 22.78], [3.25, 8.71, 23.0], [0.86, 6.33, 23.67], [-0.09, 7.51, 24.31], [1.56, 5.64, 25.01], [2.53, 9.08, 24.92], [1.51, 10.04, 25.72], [-0.97, 7.83, 26.23], [0.73, 9.16, 26.85], [3.38, 5.24, 27.09], [1.18, 11.16, 7.2], [2.82, 13.42, 6.98], [-0.5, 14.78, 7.67], [1.92, 12.43, 7.92], [0.82, 13.43, 8.67], [2.88, 11.84, 9.1], [-1.16, 15.05, 9.63], [-1.3, 10.86, 10.28], [0.3, 13.77, 10.74], [1.4, 15.61, 11.07], [-0.4, 11.83, 11.24], [1.72, 13.02, 12.29], [-0.87, 14.7, 12.3], [1.03, 11.06, 12.73], [2.64, 14.04, 13.18], [1.72, 15.17, 13.91], [-1.32, 13.18, 14.32], [0.35, 11.19, 14.73], [-0.57, 12.32, 15.46], [1.03, 15.3, 15.91], [2.94, 11.66, 16.34], [0.35, 13.34, 16.35], [2.45, 14.52, 17.47], [0.6, 10.8, 17.48], [1.77, 12.56, 17.91], [-1.33, 15.53, 18.36], [-1.52, 11.28, 19.09], [-0.58, 14.68, 19.5], [1.08, 12.68, 19.91], [0.16, 13.82, 20.64], [2.5, 11.4, 21.09], [-1.03, 13.16, 21.52], [1.08, 14.84, 21.53], [-1.54, 16.07, 22.72], [1.37, 12.23, 22.78], [2.5, 14.08, 23.0], [0.04, 11.68, 23.52], [-0.81, 12.88, 24.23], [0.43, 10.69, 24.75], [1.79, 14.29, 24.94], [1.03, 15.41, 25.8], [-1.56, 13.12, 26.21], [0.4, 14.56, 27.07], [2.3, 11.15, 26.56], [1.11, 6.78, 39.1], [1.87, 5.32, 36.94], [2.66, 6.78, 35.88], [1.07, 6.78, 34.8], [1.78, 5.31, 32.71], [1.04, 6.79, 30.61], [2.62, 6.8, 29.55], [1.92, 5.26, 28.58], [1.09, 3.84, 39.1], [1.85, 2.37, 36.94], [2.63, 3.84, 35.88], [1.04, 3.84, 34.8], [1.77, 2.37, 32.71], [1.01, 3.83, 30.65], [2.63, 3.83, 29.65], [1.83, 2.47, 28.52], [3.45, 5.31, 39.1], [-0.49, 3.85, 36.94], [0.29, 5.31, 35.88], [3.4, 5.31, 34.8], [4.13, 3.84, 32.71], [3.39, 5.33, 30.68], [0.28, 5.29, 29.61], [4.15, 3.88, 28.56], [1.06, 0.9, 39.1], [-0.38, 15.61, 36.94], [2.6, 0.9, 35.88], [1.01, 0.9, 34.8], [-0.45, 15.63, 32.72], [1.01, 0.92, 30.6], [2.58, 0.93, 29.46], [-0.34, 15.52, 28.63], [3.43, 2.37, 39.1], [4.18, 0.9, 36.94], [0.26, 2.37, 35.88], [3.38, 2.37, 34.8], [4.12, 0.91, 32.72], [3.38, 2.33, 30.62], [0.24, 2.36, 29.53], [4.19, 0.85, 28.49], [-1.17, 14.13, 39.1], [-0.41, 12.67, 36.94], [0.37, 14.14, 35.88], [-1.22, 14.14, 34.8], [-0.49, 12.64, 32.71], [-1.23, 14.16, 30.71], [0.4, 14.14, 29.76], [-0.37, 12.85, 28.56], [1.2, 15.6, 39.1], [1.95, 14.14, 36.94], [-1.97, 15.61, 35.88], [1.15, 15.61, 34.8], [1.87, 14.14, 32.72], [1.16, 15.68, 30.66], [-1.96, 15.6, 29.57], [1.92, 14.16, 28.56], [-1.2, 11.19, 39.1], [-0.44, 9.73, 36.94], [0.34, 11.2, 35.88], [-1.25, 11.2, 34.8], [-0.49, 9.72, 32.66], [-1.21, 11.19, 30.56], [0.36, 11.26, 29.46], [-0.33, 9.69, 28.52], [1.17, 12.66, 39.1], [1.93, 11.2, 36.94], [2.71, 12.67, 35.88], [1.12, 12.67, 34.8], [1.87, 11.17, 32.69], [1.15, 12.63, 30.68], [2.73, 12.7, 29.57], [1.97, 11.28, 28.49], [3.48, 8.25, 39.1], [-0.47, 6.79, 36.94], [0.32, 8.25, 35.88], [3.43, 8.25, 34.8], [-0.55, 6.8, 32.7], [3.43, 8.26, 30.57], [0.29, 8.19, 29.51], [-0.55, 6.63, 28.51], [1.14, 9.72, 39.1], [1.9, 8.26, 36.94], [2.68, 9.72, 35.88], [1.09, 9.72, 34.8], [1.83, 8.27, 32.68], [1.11, 9.74, 30.55], [2.7, 9.73, 29.43], [1.85, 8.26, 28.44]], "relaxed_positions_A": [[2.65, 0.38, 7.2], [4.29, 2.64, 6.98], [0.97, 4.0, 7.67], [3.39, 1.64, 7.92], [2.29, 2.64, 8.67], [4.35, 1.06, 9.1], [0.31, 4.26, 9.63], [0.17, 0.08, 10.28], [1.77, 2.99, 10.74], [2.87, 4.82, 11.07], [1.07, 1.05, 11.24], [3.19, 2.23, 12.29], [0.6, 3.91, 12.3], [2.5, 0.28, 12.73], [4.11, 3.25, 13.18], [3.19, 4.39, 13.91], [0.15, 2.39, 14.32], [1.82, 0.4, 14.73], [0.89, 1.54, 15.46], [2.5, 4.51, 15.91], [4.4, 0.87, 16.34], [1.82, 2.55, 16.35], [3.92, 3.73, 17.47], [2.07, 0.02, 17.48], [3.24, 1.77, 17.91], [0.14, 4.75, 18.36], [-0.05, 0.49, 19.09], [0.88, 3.89, 19.5], [2.55, 1.9, 19.91], [1.63, 3.03, 20.64], [3.97, 0.62, 21.09], [0.43, 2.37, 21.52], [2.55, 4.05, 21.53], [0.04, 5.25, 22.63], [2.83, 1.49, 22.75], [4.0, 3.3, 23.02], [1.57, 0.87, 23.58], [0.65, 2.06, 24.23], [-0.04, 16.11, 24.78], [3.68, 4.01, 24.94], [2.43, 4.46, 25.86], [-0.08, 2.56, 26.25], [1.96, 3.03, 26.5], [4.14, 0.56, 26.5], [1.91, 5.77, 7.2], [3.55, 8.03, 6.98], [0.24, 9.39, 7.67], [2.65, 7.03, 7.92], [1.55, 8.03, 8.67], [3.62, 6.45, 9.1], [-0.42, 9.66, 9.63], [-0.56, 5.47, 10.28], [1.03, 8.38, 10.74], [2.14, 10.22, 11.07], [0.33, 6.44, 11.24], [2.45, 7.63, 12.29], [-0.14, 9.3, 12.3], [1.77, 5.67, 12.73], [3.37, 8.64, 13.18], [2.45, 9.78, 13.91], [-0.58, 7.79, 14.32], [1.08, 5.79, 14.73], [0.16, 6.93, 15.46], [1.77, 9.9, 15.91], [3.67, 6.27, 16.34], [1.08, 7.95, 16.35], [3.19, 9.12, 17.47], [1.33, 5.41, 17.48], [2.5, 7.17, 17.91], [-0.6, 10.14, 18.36], [-0.78, 5.88, 19.09], [0.15, 9.28, 19.5], [1.82, 7.29, 19.91], [0.89, 8.43, 20.64], [3.24, 6.01, 21.09], [-0.3, 7.77, 21.52], [1.82, 9.45, 21.53], [-0.78, 10.65, 22.49], [2.15, 6.84, 22.83], [3.26, 8.69, 23.06], [0.87, 6.23, 23.65], [-0.05, 7.43, 24.28], [1.44, 5.38, 24.97], [2.63, 9.12, 25.04], [1.5, 10.06, 25.76], [-0.87, 7.74, 26.24], [0.68, 9.17, 26.87], [3.04, 5.22, 27.2], [1.18, 11.16, 7.2], [2.82, 13.42, 6.98], [-0.5, 14.78, 7.67], [1.92, 12.43, 7.92], [0.82, 13.43, 8.67], [2.88, 11.84, 9.1], [-1.16, 15.05, 9.63], [-1.3, 10.86, 10.28], [0.3, 13.77, 10.74], [1.4, 15.61, 11.07], [-0.4, 11.83, 11.24], [1.72, 13.02, 12.29], [-0.87, 14.7, 12.3], [1.03, 11.06, 12.73], [2.64, 14.04, 13.18], [1.72, 15.17, 13.91], [-1.32, 13.18, 14.32], [0.35, 11.19, 14.73], [-0.57, 12.32, 15.46], [1.03, 15.3, 15.91], [2.94, 11.66, 16.34], [0.35, 13.34, 16.35], [2.45, 14.52, 17.47], [0.6, 10.8, 17.48], [1.77, 12.56, 17.91], [-1.33, 15.53, 18.36], [-1.52, 11.28, 19.09], [-0.58, 14.68, 19.5], [1.08, 12.68, 19.91], [0.16, 13.82, 20.64], [2.5, 11.4, 21.09], [-1.03, 13.16, 21.52], [1.08, 14.84, 21.53], [-1.51, 16.05, 22.62], [1.39, 12.24, 22.76], [2.52, 14.08, 23.06], [0.07, 11.62, 23.49], [-0.78, 12.81, 24.21], [0.48, 10.52, 24.62], [2.03, 14.46, 25.04], [1.1, 15.56, 25.78], [-1.37, 13.09, 26.26], [0.44, 14.78, 27.05], [2.04, 11.32, 26.57], [0.95, 6.84, 39.16], [1.71, 5.37, 36.99], [2.49, 6.84, 35.94], [0.9, 6.84, 34.86], [1.58, 5.37, 32.8], [0.88, 6.86, 30.69], [2.45, 6.9, 29.65], [1.78, 5.35, 28.73], [0.92, 3.9, 39.16], [1.68, 2.43, 36.99], [2.46, 3.9, 35.94], [0.87, 3.9, 34.86], [1.6, 2.4, 32.77], [0.86, 3.86, 30.73], [2.45, 3.87, 29.73], [1.67, 2.53, 28.54], [3.29, 5.37, 39.16], [-0.66, 3.9, 36.99], [0.13, 5.37, 35.94], [3.24, 5.37, 34.86], [3.94, 3.86, 32.79], [3.24, 5.38, 30.8], [0.13, 5.35, 29.7], [3.98, 3.98, 28.62], [0.9, 0.96, 39.16], [-0.55, 15.67, 36.99], [2.44, 0.96, 35.94], [0.85, 0.96, 34.86], [-0.64, 15.69, 32.78], [0.87, 0.97, 30.63], [2.42, 0.99, 29.51], [-0.47, 15.57, 28.63], [3.26, 2.43, 39.16], [4.02, 0.96, 36.99], [0.1, 2.43, 35.94], [3.21, 2.43, 34.86], [3.95, 0.96, 32.78], [3.22, 2.39, 30.67], [0.08, 2.42, 29.56], [4.02, 0.94, 28.53], [-1.33, 14.19, 39.16], [-0.57, 12.73, 36.99], [0.21, 14.19, 35.94], [-1.38, 14.19, 34.86], [-0.68, 12.7, 32.79], [-1.39, 14.22, 30.76], [0.21, 14.18, 29.75], [-0.59, 12.75, 28.71], [1.03, 15.66, 39.16], [1.79, 14.2, 36.99], [-2.13, 15.66, 35.94], [0.98, 15.66, 34.86], [1.68, 14.21, 32.8], [1.01, 15.71, 30.69], [-2.12, 15.67, 29.58], [1.73, 14.22, 28.63], [-1.36, 11.25, 39.16], [-0.6, 9.79, 36.99], [0.18, 11.25, 35.94], [-1.41, 11.25, 34.86], [-0.68, 9.77, 32.77], [-1.38, 11.22, 30.68], [0.21, 11.26, 29.61], [-0.5, 9.78, 28.58], [1.0, 12.72, 39.16], [1.76, 11.26, 36.99], [2.55, 12.72, 35.94], [0.96, 12.72, 34.86], [1.68, 11.22, 32.78], [0.99, 12.7, 30.76], [2.53, 12.74, 29.66], [1.78, 11.32, 28.59], [3.32, 8.31, 39.16], [-0.63, 6.84, 36.99], [0.15, 8.31, 35.94], [3.27, 8.31, 34.86], [-0.73, 6.88, 32.79], [3.27, 8.34, 30.65], [0.1, 8.23, 29.55], [-0.76, 6.63, 28.58], [0.98, 9.78, 39.16], [1.74, 8.32, 36.99], [2.52, 9.78, 35.94], [0.93, 9.78, 34.86], [1.65, 8.32, 32.77], [0.95, 9.76, 30.65], [2.55, 9.8, 29.52], [1.67, 8.37, 28.55]], "largest_force_eV_per_A": 0.089}, "run_times": ["structure search with the learned potential PET-MAD and D3 (220 atoms): 687 s on 16 vCPUs (AMD EPYC).", "r²SCAN+rVV10 potentials and edges of a bulk crystal in our DFT code (11 atoms): 7 s on 16 vCPUs (AMD EPYC).", "HSE06 band edges of a bulk crystal in our DFT code (11 atoms): 8 s on 16 vCPUs (AMD EPYC).", "r²SCAN+rVV10 relaxation of a slab in our DFT code, 5 runs (88 to 220 atoms): 81 to 3,498 s each on 16 vCPUs (AMD EPYC, Intel Xeon).", "r²SCAN+rVV10 single point of a slab in our DFT code, 5 runs (88 to 220 atoms): 54 to 392 s each on 16 vCPUs (AMD EPYC)."]}